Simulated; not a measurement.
{"material": "R-3m PtCoO₂(0001) on Fm-3m Mg₂Sn(111)", "family": "metals on semiconductors and insulators", "design": {"substrate": "Mg2Sn", "film": "PtCoO2", "fit": 1}, "method": "One abrupt interface between two stoichiometric slabs in vacuum, at 0 K, with the film strained to the substrate. Indices are on the axes of each space group's standard setting. Each crystal was relaxed beforehand in r²SCAN+rVV10 in VASP. The learned potential PET-MAD ranked its faces and endings, and with D3 chose the arrangement, and but for magnetic metals and some other magnets set the film's thinning and inner displacements and each slab's far face, which DFT holds as they are. r²SCAN+rVV10 in our DFT code (PAW, 480 eV, dipole correction) relaxed up to 6 Å on each side of the interface, and the same atoms of each slab alone, for up to three pairs of endings. The values are those of the pair with the highest work of separation less the cost of its two cuts, which is the potential's less what the bare slabs gain in DFT. Band edges are those of the unstrained bulk crystals in HSE06, plus any spin–orbit shift from r²SCAN in VASP, lined up by the atoms' potentials in each slab's middle, and followed to the interface along any field there.", "check_against_measurements": {"summary": "The barriers were compared with published measurements on 249 pairs, whatever face was measured and with a pair's two barriers related by its measured gap, and were 0.45 eV off for electrons and 0.53 for holes (root mean square), with the largest misses on wide gaps. Their differences between two substrates under one metal beat predicting none, though for electrons only narrowly without the gaps of over 5 eV, but those between two metals on one substrate didn't: they were 0.44 eV off against 0.38, though 70% of those measured at 0.2 eV or more had the right sign. The works were compared with those of 62 pairs, mostly from liquid drops on ceramics or glass and then raised by 28% (the median by which the solid metals' calculated surface energies exceed their liquids' measured surface tensions), and were 0.76 J/m² too high on average, most of all on nitrides, SiC and diamond, and their differences were worse than predicting none (1.04 against 0.54 J/m²). The dipole is unchecked. Where two metals' barriers were calculated to differ by 0.65 eV or more, the measured difference was typically a third of that, so a ranking of metals is the calculation's, and may not hold in real contacts. The 25 electron barriers that were calculated at 0.6 eV or less, with 1.5 eV or more for holes, were 0.5 eV too low on average. About a fifth of the library was added after this comparison: most of its magnets, ordered alloys and semimetals, every crystal of over 24 atoms, and those with Pr, Nd or a noble gas. Eleven electron barriers with those metals, seven of them Cr's, were then 0.77 eV off, or 0.43 without Cr on BN, which was 2.2 eV too low. Three more were stopped unfinished.", "properties": {"electron barrier": {"bar": "missed, with an error in a change of substrate of 0.63 eV, against a bar of 0.40 and 1.31 for predicting no change", "least_change_taken_as_resolved": "0.65 eV"}, "hole barrier": {"bar": "missed, with an error in a change of substrate of 0.80 eV, against a bar of 0.40 and 1.71 for predicting no change", "least_change_taken_as_resolved": "0.8 eV"}}, "failed": {"a barrier's change between two metals on one substrate": "an error of 0.44 eV, against a bar of 0.40 and 0.38 for predicting no change", "work of separation": "an error in a change of 1.04 J/m², against a bar of 0.45 and 0.54 for predicting no change"}}, "known_limit": "Against measurements of liquid metals on crystals with a gap, this method's works of separation did worse than predicting no change. They are those of ideal, clean faces, and can be many times the measured ones, above all on diamond, SiC and nitrides. Our DFT code often warns that a k-mesh, which is shifted off Γ, lacks the crystal's symmetry. For 107 bulk crystals with that warning, the HSE06 gaps were within 0.1 eV of VASP's. Its effect on the slabs is untested.", "warnings": ["Nothing tests how far the two crystals would react in time, or whether this interface could be grown. Other faces, endings or oxygen contents can give very different values."], "caution": "Some of these results are doubtful; see the notes after them.", "substrate": {"formula": "Mg2Sn", "space_group": "Fm-3m", "lattice_lengths_A": [6.737, 6.737, 6.737], "face": "(111)", "cells_in_the_ending": 1, "outer_planes_before_relaxing": "Mg, Sn at 1.0 Å, Mg at 1.9 Å", "on_the_relaxed_bare_face": "each element's outermost atom lies at a depth of 0.0 Å for Mg and 0.6 Å for Sn", "hse06_gap_eV": 0.04, "r2scan_rvv10_gap_without_spin_orbit_coupling_eV": 0.2, "spin_orbit_coupling_included": true, "bare_ionisation_energy_eV": 3.21, "bare_electron_affinity_eV": 3.17}, "film": {"formula": "PtCoO2", "space_group": "R-3m", "lattice_lengths_A": [2.815, 2.815, 17.819], "face": "(0001)", "cells_in_the_ending": 1, "outer_planes_before_relaxing": "Pt, O at 2.0 Å, Co at 3.0 Å", "on_the_relaxed_bare_face": "each element's outermost atom lies at a depth of 0.0 Å for Pt, 2.1 Å for O and 3.1 Å for Co", "note": "The lattice lengths are the unstrained crystal's, and the bare levels the strained film's.", "bare_work_function_eV": 5.47}, "fit": "3 cells of PtCoO₂(0001) on 1 of Mg₂Sn(111), with [1-100] along [10-1], in 19.7 Å² and 42 atoms; the film is strained by −2.3% and −2.3% in the plane and +1.1% along its normal", "values": {"electron_barrier_eV": 0.04, "hole_barrier_eV": 0.0, "work_of_separation_J_per_m2": 3.58, "shortest_distance_across_A": 2.59, "interface_dipole_eV": 2.26}, "standard_errors": {}, "definitions": {"electron_barrier_eV": "The substrate's conduction edge less the Fermi level.", "hole_barrier_eV": "The Fermi level less the substrate's valence edge.", "work_of_separation_J_per_m2": "The energy to part the interface into two relaxed slabs, with the film still strained.", "shortest_distance_across_A": "The shortest distance between an atom of the substrate and one of the film.", "interface_dipole_eV": "How far joining raises the film's levels against the substrate's, from where a common vacuum level puts them."}, "search": ["the learned potential PET-MAD, with D3's dispersion, relaxed 32 placings of 2 pairs of endings, and has a work of separation of 3.29 J/m² for this one", "Mg₂Sn ends, before relaxing and in one cell of its face, in Mg, Sn at 1.0 Å, Mg at 1.9 Å", "PtCoO₂ ends, before relaxing and in one cell of its face, in Pt, O at 2.0 Å, Co at 3.0 Å"], "other_endings": ["in the same DFT with PtCoO₂ ending in O, Co at 1.0 Å, O at 1.9 Å, which ranks 0.51 J/m² behind: electron barrier 0.26 eV, hole barrier −0.22 eV, dipole +4.50 eV and work of separation 3.14 J/m², with a bare work function of 7.93 eV for PtCoO₂ and O–Mg nearest across (its joined cell's furthest atom, of Mg, moved 0.57 Å; less sure, for charge in r²SCAN's own bands and a negative barrier)"], "bonding": "shortest distance across 2.59 Å (Pt–Mg, the film's atom first); contacts within 1.17 times their covalent radii and 0.7 Å of both atoms' shortest: Pt–Mg 15.3 per nm² at 2.59 Å, Pt–Sn 15.3 per nm² at 2.70–2.71 Å", "structure": {"cell_A": [[4.764, 0.0, 0.0], [-2.382, 4.126, 0.0], [0.0, 0.0, 46.08]], "symbols": "Mg Sn Mg Mg Sn Mg Mg Sn Mg Mg Sn Mg Mg Sn Mg Mg Sn Mg O Co O Pt O Co O Pt O Co O Pt O Co O Pt O Co O Pt O Co O Pt", "substrate_atoms": 18, "positions_from_the_learned_potential_A": [[-2.38, 4.13, 6.82], [2.38, 1.37, 7.46], [0.0, 2.75, 8.55], [2.39, 1.37, 10.44], [0.0, 2.75, 11.44], [0.0, 0.0, 12.42], [0.0, 2.75, 14.36], [0.0, 0.0, 15.33], [2.38, 1.38, 16.31], [0.0, 0.0, 18.25], [2.38, 1.38, 19.22], [0.0, 2.75, 20.2], [2.38, 1.38, 22.14], [-0.0, 2.75, 23.11], [-2.38, 4.12, 24.06], [0.04, 2.72, 26.0], [-2.34, 4.09, 27.0], [2.42, 1.34, 27.27], [2.44, 1.34, 39.26], [0.85, 4.09, 38.37], [1.65, 2.72, 37.34], [1.65, 2.71, 35.37], [1.65, 2.71, 33.37], [2.44, 1.33, 32.38], [0.84, 4.08, 31.4], [0.87, 4.06, 29.25], [0.06, 2.72, 39.26], [0.85, 1.34, 38.37], [-0.73, 4.09, 37.34], [-0.74, 4.09, 35.37], [-0.74, 4.09, 33.37], [0.06, 2.71, 32.38], [0.85, 1.35, 31.4], [0.8, 1.32, 29.25], [-2.32, 4.09, 39.26], [-1.53, 2.72, 38.37], [-0.73, 1.34, 37.34], [-0.74, 1.33, 35.37], [-0.74, 1.33, 33.37], [-2.33, 4.09, 32.37], [-1.52, 2.7, 31.4], [-1.53, 2.75, 29.25]], "relaxed_positions_A": [[-2.38, 4.13, 6.82], [2.38, 1.37, 7.46], [0.0, 2.75, 8.55], [2.39, 1.37, 10.44], [0.0, 2.75, 11.44], [0.0, 0.0, 12.42], [0.0, 2.75, 14.36], [0.0, 0.0, 15.33], [2.38, 1.38, 16.31], [0.0, 0.0, 18.25], [2.38, 1.38, 19.22], [0.0, 2.75, 20.2], [2.38, 1.38, 22.14], [0.0, 2.75, 23.11], [-2.38, 4.12, 24.12], [0.03, 2.72, 25.99], [-2.35, 4.1, 27.09], [2.41, 1.35, 27.26], [2.43, 1.35, 39.34], [0.84, 4.1, 38.44], [1.64, 2.73, 37.41], [1.63, 2.72, 35.44], [1.64, 2.72, 33.44], [2.43, 1.34, 32.44], [0.83, 4.09, 31.46], [0.85, 4.08, 29.29], [0.05, 2.73, 39.34], [0.84, 1.35, 38.44], [-0.74, 4.1, 37.41], [-0.75, 4.1, 35.44], [-0.75, 4.1, 33.44], [0.04, 2.72, 32.44], [0.84, 1.36, 31.46], [0.8, 1.35, 29.29], [-2.33, 4.1, 39.34], [-1.54, 2.73, 38.44], [-0.74, 1.35, 37.41], [-0.75, 1.35, 35.44], [-0.75, 1.34, 33.44], [-2.34, 4.09, 32.43], [-1.53, 2.71, 31.46], [-1.54, 2.74, 29.29]], "largest_force_eV_per_A": 0.019}, "notes_on_the_results": {"warnings": ["r²SCAN all but closes Mg₂Sn's gap, so its edges are less sure."]}, "run_times": ["structure search with the learned potential PET-MAD and D3 (42 atoms): 156 s on 16 vCPUs (AMD EPYC).", "r²SCAN+rVV10 potentials and edges of a bulk crystal in our DFT code (3 atoms): 4 s on 16 vCPUs (AMD EPYC).", "HSE06 band edges of a bulk crystal in our DFT code (3 atoms): 6 s on 16 vCPUs (AMD EPYC).", "r²SCAN+rVV10 relaxation of a slab in our DFT code, 5 runs (18 to 42 atoms): 35 to 124 s each on 16 vCPUs (Intel Xeon).", "r²SCAN+rVV10 single point of a slab in our DFT code, 5 runs (18 to 42 atoms): 26 to 148 s each on 16 vCPUs (AMD EPYC, Intel Xeon)."]}